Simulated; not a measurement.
{"formula": "Nb2Po4OCl10", "space_group": "P-1", "property": "orbital make-up of the electronic states", "method": {"name": "r²SCAN+rVV10, with Löwdin's projections of the states", "program": "our DFT code", "known_error": "In our tests on 61 crystals, our DFT code and VASP agreed within 0.05 eV on a centre and 1 point on a share nine times in ten, but another choice of orbitals often changes a share by 10 to 60% of itself, and typically moves a centre by 0.1 eV, or by 0.3 for an early metal's d and 0.7 for a metal's p."}, "notes": ["Our DFT code projects the states on free atoms' orbitals, made orthogonal by Löwdin's method, and our own script averages over energy, so counts and shares are approximate.", "A shell's centre is the mean energy of the middle 80% of its filled states, over all its element's atoms, and its marks are the means around their 10% and 90% points. Its count includes its share of the bonds, so a formally empty shell has one too.", "What a shell has below the lowest energy that is counted, as in the 2s bands of N, O and F, is left out, so its count can be short.", "Energies are from the valence-band top, and states are counted down to −12 eV. A shell may have gaps between its marks, so its centre is a mean and needn't be a level. Weight in a distant band can pull a mark far out, and the centre too.", "The shares of the highest filled and the lowest empty state are means over any states that are degenerate with them. Those within 0.3 eV can differ, since a flatter band nearby can outweigh that state.", "The rest of the states lies in shells that aren't named, such as most elements' outer s, or in no orbital, as between the atoms. Most metals' empty p shells aren't projected on, so their neighbours' counts and shares take in part of that weight.", "These states are calculated without spin–orbit coupling, which would split Po 6p.", "The remaining notes are on the crystal's structure and ground state.", "Nearly all the compounds of Po from which the hull is built are copies of like elements' compounds, so a missing competing phase is likelier than usual."], "caution": "The crystal's structure or ground state is in some doubt; see the notes after the results.", "structure": {"cell": {"a": 6.414, "b": 8.787, "c": 9.003, "alpha": 80.09, "beta": 85.01, "gamma": 72.45}, "sites": [["Nb", "2i", 0.0063, 0.1435, 0.1321], ["Po", "2i", 0.309, 0.5948, 0.3168], ["Po", "2i", 0.4105, 0.2961, 0.5216], ["O", "1a", 0, 0, 0], ["Cl", "2i", 0.0155, 0.3262, 0.3061], ["Cl", "2i", 0.1237, 0.0179, 0.6619], ["Cl", "2i", 0.144, 0.304, 0.9365], ["Cl", "2i", 0.3554, 0.7045, 0.9225], ["Cl", "2i", 0.3719, 0.9861, 0.1962]], "relaxed_in": "r²SCAN+rVV10", "starting_structure": "a guess, made by putting other elements into another crystal's structure, with its cell estimated from like compounds, by learned potentials and a fit to DFT's volumes"}, "values": {"filled_shells": {"Nb 4d": {"electrons_per_atom": 2.9, "centre_eV": -4.31, "lower_mark_eV": -5.8, "upper_mark_eV": -2.6}, "Po 6p": {"electrons_per_atom": 3.5, "centre_eV": -1.98, "lower_mark_eV": -4.3, "upper_mark_eV": -0.3}, "O 2p": {"electrons_per_atom": 4.7, "centre_eV": -4.68, "lower_mark_eV": -6.5, "upper_mark_eV": -2.1}, "Cl 3p": {"electrons_per_atom": 5.4, "centre_eV": -2.76, "lower_mark_eV": -4.5, "upper_mark_eV": -1.5}}, "shares_within_0.3_eV_of_the_valence_band_top_percent": {"Po 6p": 84, "Cl 3p": 12, "Nb 4d": 2, "the rest": 2}, "shares_within_0.3_eV_of_the_conduction_band_bottom_percent": {"Po 6p": 85, "Nb 4d": 8, "Cl 3p": 6, "the rest": 1}, "shares_of_the_highest_filled_state_percent": {"Po 6p": 85, "Cl 3p": 12, "Nb 4d": 2, "O 2p": 1, "the rest": 1}, "shares_of_the_lowest_empty_state_percent": {"Po 6p": 93, "Nb 4d": 2, "Cl 3p": 2, "O 2p": 1, "the rest": 2}}, "ground_state": {"method": "r²SCAN+rVV10", "program": "our DFT code", "energy_above_hull_meV_per_atom": 4, "magnetic_order": "none"}, "notes_on_the_results": {"notes": ["The remaining notes are on the crystal's structure and ground state.", "Spin–orbit coupling narrows the gap in r²SCAN+rVV10 little, if at all. In our tests on such compounds of Pb, Bi or Po, that gap was typically 20 to 30% narrower than HSE06's, which may itself be too wide."]}, "run_times": {"this_property": ["Our DFT code, r²SCAN+rVV10 single point with density of states (17 atoms, 80 k-points, 441-point k-mesh for the density of states): 98 s on 16 vCPUs (Intel Xeon)."]}}